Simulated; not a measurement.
{"reaction": "GaF3 + Al(N(CH3)2)3 → Ga(N(CH3)2)F2 + Al(N(CH3)2)2F", "what": "Exchange of ligands in the gas: F on Ga changes places with N(CH3)2 on the Al of Al(N(CH3)2)3.", "about": "One reaction of two uncharged molecules in the gas. The first is a precursor for atomic layer or chemical vapour deposition, a fragment of one or the product of its earlier exchanges, and the other a co-reactant, etchant, by-product or radical that it may meet. Such reactions run where doses overlap, and are only analogues of those on a surface. The reaction was listed by rule, so the same pair may react faster in another way, and its molecules may never have been made. Each is taken as a monomer, though some, such as BH3 and many of Al's, dimerise. Formulas show which atoms are joined, and no multiple bonds.", "method": {"program": "PySCF 2.15.1, in Gaussian basis sets with density fitting. Elements beyond Kr have scalar-relativistic core potentials, and lighter ones no relativity.", "search": "The learned potential OrbMol-v2 searched each molecule's shapes, conformers and spins. It sought the path from random guesses with the bonds half made, and by drawing the free molecules together, and followed each saddle down on both sides. Isomers of one complex are taken to interconvert freely.", "structures": "The lowest few forms of each molecule and the lowest path's saddles were relaxed in ωB97X-D3(BJ), in def2-TZVP with def2-SVP on C and H. So were that path's intermediates, and the reactants' complex and the deepest one where the potential binds them by over 34 kJ/mol, in one whole spin. That functional also gave the harmonic vibrations (by finite differences), the dipoles, the Mayer bond orders and the Hirshfeld charges, whose free atoms are spherical, spin-restricted Hartree–Fock ones.", "energies": "Single points on those structures in def2-TZVPD, with no counterpoise correction. ωB97M-V is the main method, and each molecule has the spin that is lowest in it. Open shells are unrestricted, and so is a singlet saddle, pair's complex or molecule with a partly filled d shell, where ωB97X-D3(BJ) finds that lower. Those states were tested for stability only in that functional, from which the others start. The d⁰ molecules of Cr, Ru and Os were tested too, unless a doubt says otherwise, but are taken as open shells only where all four functionals prefer that by 8 kJ/mol or more, since exact exchange favours it. Other singlet molecules are restricted and untested. r²SCAN has no exact exchange, and usually puts barriers too low. Spin–orbit coupling is left out, but for the levels of free O, OH and halogen atoms, which are from separate first-order PBE0 runs in our DFT code.", "thermal_terms": "Ideal gases at 1 bar, of rigid rotors with unscaled harmonic vibrations, each in one conformer. The entropy of modes under about 100 cm⁻¹ is damped by Grimme's formula. All the methods share these terms.", "rates": "Transition-state theory from the free reactants over each saddle, with Eckart's tunnelling. That is in series with their meeting, as hard spheres 5 Å across, and with the products' parting, by detailed balance with such a meeting (or for a single product, with its falling apart at kT/h). They're forward rates, in the limit of high pressure, with any complex in a steady state. An error of 10 kJ/mol changes one eightfold at 300 °C. The shared entropies' error can be tenfold too, and isn't in the spread."}, "known_errors": ["Against measurements on small molecules, ωB97M-V missed three of our five marks. Its reaction enthalpies are off by 7 kJ/mol on average (8%) in 27 cases with no transition metal, which passed, and by 20 (24%) in 14 with one, which missed. Its 16 rates of abstraction are off threefold on average, which passed. Its 12 other rates are off twentyfold, and their changes between like cases by 106%, which missed. The worst are its only two of transition metals: Ti(NMe2)4 with NH3 is ten million times too slow, for no known reason, and Fe(CO)4 with H2, which changes spin, 20,000 times too fast. Its 20 activation energies are off by 7 kJ/mol (42%), which missed. In that order CCSD(T), which lacks that Ti case, is off by 6%, 16%, elevenfold, eightfold and 21%. Four more cases have no calculated rate. Nearly all the rates are of silanes and germanes, and none is of Mo, W, Ru, Rh or Ir, nor of an exchange between centres, a silylation, an addition to an oxo or a transfer of O.", "In 47 random cases with a rate, most of them small, a separate search from other random starts gave one over ten times higher in 1 (2%), by 300,000 times, and over ten times lower in 2.", "DFT refines only the potential's lowest saddle for a stage, unless that fails. "], "molecules": {"GaF3": {"spin": "singlet", "reacting_bonds": ["Ga–F 1.73 Å, order 1.06"], "charges_e": ["Ga +0.83"], "dipole_D": 0.02, "symmetry_number": 6}, "Al(N(CH3)2)3": {"spin": "singlet", "reacting_bonds": ["Al–N 1.78 Å, order 1.11"], "charges_e": ["Al +0.58"], "dipole_D": 0.0, "symmetry_number": 6}, "Ga(N(CH3)2)F2": {"spin": "singlet", "reacting_bonds": ["Ga–N 1.79 Å, order 1.23"], "charges_e": ["Ga +0.70"], "dipole_D": 3.3, "symmetry_number": 2}, "Al(N(CH3)2)2F": {"spin": "singlet", "reacting_bonds": ["Al–F 1.66 Å, order 1.05"], "charges_e": ["Al +0.64"], "dipole_D": 2.02, "symmetry_number": 2}}, "reaction_enthalpy_at_298_K_kJ_mol": {"ωB97M-V": -81.6, "PW6B95-D3(BJ)": -81.8, "PBE0-D3(BJ)": -81.6, "r²SCAN-D4": -82.6, "range": "1.0 kJ/mol, 1% of their mean size", "signs": "agree"}, "of_which_zero_point_kJ_mol": 1.3, "reaction_entropy_at_298_K_J_mol_K": 28.7, "ωB97M-V_reaction_free_energy_at_1_bar_kJ_mol": {"100 °C": -92.2, "200 °C": -94.9, "300 °C": -97.5, "400 °C": -100.1}, "paths": [{"whole_spin": "singlet", "tries": 88, "path": "The lowest found. A lower one may exist.", "stages": [{"no_barrier": "On the potential the free reactants can fall together into the products' complex with no barrier. ωB97X-D3(BJ) single points at 22 places on that approach, from +3 to -380 kJ/mol over those molecules in their lowest spins, show none over 4 kJ/mol, though one between two of them wouldn't show, and that functional and basis tend to bind more than ωB97M-V does."}], "lowest_complexes_found": [{"what": "the products' complex", "enthalpy_over_the_free_reactants_at_298_K_kJ_mol": {"ωB97M-V": -341.3, "PW6B95-D3(BJ)": -334.4, "PBE0-D3(BJ)": -337.5, "r²SCAN-D4": -343.3, "range": "8.9 kJ/mol, 3% of their mean size", "signs": "agree"}, "entropy_at_298_K_J_mol_K": -186.3, "parting": ["Ga–F 3.97 Å, order 0.00", "Al–N 1.96 Å, order 0.66"], "forming": ["Ga–N 1.97 Å, order 0.69", "Al–F 1.67 Å, order 1.11"], "other_bonds_between_the_two": ["Ga–N 1.97 Å, order 0.69"], "charge_on_the_first_reactants_atoms_e": -0.37}]}], "rates": {"no_saddle": "The methods enter only by the reaction's free energy, so their agreement says nothing of the rate's error.", "°C": [100, 200, 300, 400], "log10_rate_constant_cm3_per_molecule_and_s": {"hard spheres": [-9.6, -9.5, -9.5, -9.5]}, "ωB97M-V_log10_chance_per_collision": [0.0, 0.0, 0.0, 0.0], "ωB97M-V_limited_at_300_°C_by": "the reactants' meeting, so this is only a ceiling, and the need to line up can make the real rate far lower"}, "doubts": ["Some of these results are doubtful; see the notes after them."], "notes_on_the_results": {"doubts": ["At 100 °C and 1 bar a complex's free energy in ωB97M-V is 179 kJ/mol under both the free reactants' and the products'. So once collisions have cooled it the pair can be held there, and the products may come far more slowly than this rate, which counts only free reactants."]}, "run_times": ["search over shapes, conformers and spins, with the learned potential OrbMol-v2, 3 runs (4 to 20 atoms): 18 to 49 s each on 4 vCPUs (AMD EPYC, Intel Xeon).", "ωB97X-D3(BJ) relaxations and vibrations, and single points in four functionals, in PySCF (4 atoms): 86 s on 4 vCPUs (Intel Xeon).", "search over shapes, conformers and spins, with the learned potential OrbMol-v2 (28 atoms): 123 s on 16 vCPUs (AMD EPYC).", "ωB97X-D3(BJ) relaxations and vibrations, and single points in four functionals, in PySCF (28 atoms): 1,302 s on 16 vCPUs (AMD EPYC).", "ωB97X-D3(BJ) relaxations and vibrations, and single points in four functionals, in PySCF, 2 runs (12 to 20 atoms): 359 to 693 s each on 8 vCPUs (AMD EPYC).", "search for a reaction's path, with the learned potential OrbMol-v2 (32 atoms): 1,643 s on 16 vCPUs (AMD EPYC).", "ωB97X-D3(BJ) single points along a path, in PySCF (32 atoms): 1,439 s on 32 vCPUs (AMD EPYC).", "ωB97X-D3(BJ) relaxation of a complex, its vibrations, and single points in four functionals, in PySCF (32 atoms): 2,684 s on 32 vCPUs (AMD EPYC)."]}